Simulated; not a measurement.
{"formula": "SiAsSe3", "space_group": "R-3", "property": "infrared spectrum", "method": {"name": "r²SCAN+rVV10, from the harmonic vibrations at Γ and the Born charges, with the response to a field in r²SCAN", "program": "dft", "known_error": "In our tests of r²SCAN on 200 measured infrared and Raman lines of 41 crystals, half of the frequencies were within 1.6% and nine in ten within 7%, soft ones worst, but no intensity was compared with a measurement."}, "notes": ["By symmetry, the optical modes are 5Ag + 5Eg, seen in Raman spectra alone; and 4Au + 4Eu, seen in infrared spectra alone.", "Only a few kinds of bond are examined in naming a mode's motion, so it may also stretch others.", "The lines are at their harmonic, transverse frequencies. Stability away from Γ wasn't calculated. Intensities are areas, averaged over directions and for a mole of the formula as it's written. A relative one has the largest as 100, and is null where symmetry forbids the line. Brackets give the direction of the field that is absorbed. Only the main shares of the kinetic energy are given.", "The remaining notes are on the crystal's structure and ground state.", "The gap in r²SCAN+rVV10 is typically 20 to 30% too narrow, by our tests."], "caution": "Some of these results are doubtful; see the notes after them.", "structure": {"cell": {"a": 6.425, "c": 21.658}, "sites": [["As", "6c", 0, 0, 0.1943], ["Si", "6c", 0, 0, 0.447], ["Se", "18f", -0.0115, 0.3287, 0.5893]], "relaxed_in": "r²SCAN+rVV10", "starting_structure": "a guess, made by putting other elements into a known structure and scaling its cell"}, "values": {"infrared_active_lines": 8, "strongest_line_cm-1": 402, "its_intensity_km_per_mol": 674, "total_intensity_km_per_mol": 1402, "highest_polar_longitudinal_frequency_cm-1": 421, "lines": [{"frequency_cm-1": 58, "symmetry": "Ag", "relative_intensity": null, "raman_active": true, "kinetic_energy": "As 55%, Se 44%"}, {"frequency_cm-1": 60, "symmetry": "Eu (⊥ c)", "relative_intensity": 12, "raman_active": false, "kinetic_energy": "Se 89%"}, {"frequency_cm-1": 69, "symmetry": "Eg", "relative_intensity": null, "raman_active": true, "kinetic_energy": "Se 79%, As 17%"}, {"frequency_cm-1": 87, "symmetry": "Eg", "relative_intensity": null, "raman_active": true, "kinetic_energy": "Se 81%, As 17%"}, {"frequency_cm-1": 89, "symmetry": "Ag", "relative_intensity": null, "raman_active": true, "kinetic_energy": "Se 97%"}, {"frequency_cm-1": 104, "symmetry": "Au (∥ c)", "relative_intensity": 0, "raman_active": false, "kinetic_energy": "Se 90%"}, {"frequency_cm-1": 121, "symmetry": "Au (∥ c)", "relative_intensity": 0, "raman_active": false, "kinetic_energy": "Se 49%, Si 31%, As 20%"}, {"frequency_cm-1": 133, "symmetry": "Eu (⊥ c)", "relative_intensity": 4, "raman_active": false, "kinetic_energy": "Se 69%, As 23%"}, {"frequency_cm-1": 150, "symmetry": "Eg", "relative_intensity": null, "raman_active": true, "kinetic_energy": "Se 76%"}, {"frequency_cm-1": 193, "symmetry": "Ag", "relative_intensity": null, "raman_active": true, "kinetic_energy": "Se 91%"}, {"frequency_cm-1": 202, "symmetry": "Eu (⊥ c)", "relative_intensity": 86, "raman_active": false, "kinetic_energy": "Se 53%, As 46%"}, {"frequency_cm-1": 210, "symmetry": "Eg", "relative_intensity": null, "raman_active": true, "kinetic_energy": "As 51%, Se 48%"}, {"frequency_cm-1": 227, "symmetry": "Ag", "relative_intensity": null, "raman_active": true, "kinetic_energy": "Se 64%, As 36%"}, {"frequency_cm-1": 241, "symmetry": "Au (∥ c)", "relative_intensity": 3, "raman_active": false, "kinetic_energy": "Se 58%, As 38%"}, {"frequency_cm-1": 316, "symmetry": "Au (∥ c)", "relative_intensity": 3, "raman_active": false, "kinetic_energy": "Si 56%, Se 33%"}, {"frequency_cm-1": 400, "symmetry": "Eg", "relative_intensity": null, "raman_active": true, "kinetic_energy": "Si 83%, Se 16%", "motion": "stretches Si–Se"}, {"frequency_cm-1": 402, "symmetry": "Eu (⊥ c)", "relative_intensity": 100, "raman_active": false, "kinetic_energy": "Si 80%, Se 19%", "motion": "stretches Si–Se"}, {"frequency_cm-1": 545, "symmetry": "Ag", "relative_intensity": null, "raman_active": true, "kinetic_energy": "Si 97%", "motion": "stretches Si–Si"}]}, "ground_state": {"method": "r²SCAN+rVV10", "program": "dft", "energy_above_hull_meV_per_atom": 66, "magnetic_order": "none"}, "notes_on_the_results": {"notes": ["The second strongest line, at 202 cm⁻¹, is 86% as strong as the strongest, so a small error could make them change places.", "The Born charges, as means over directions and each element's atoms, are 2.84 for As, 2.05 for Si and −1.63 for Se. A line's dipole needn't follow from the mean Born charges, since their principal values run from 1.38 to 3.57 for As, from 0.34 to 2.91 for Si and from −2.95 to −0.51 for Se.", "The remaining notes are on the crystal's structure and ground state.", "The crystal's relaxation moved far from the starting structure."]}, "run_times": {"this_property": ["r²SCAN+rVV10 finite-difference Γ-point phonons with their ground state (10 atoms, 81 k-points): 67 s on 16 vCPUs (AMD EPYC).", "r²SCAN DFPT permittivity and Born charges with their ground state (10 atoms, 81 k-points, further k-points of its own for the field's response): 72 s on 16 vCPUs (AMD EPYC).", "Together these used 37 vCPU-minutes."]}}